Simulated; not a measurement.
{"material": "Pm-3m SrMg(110) on P-31m SrSb₂O₆(10-11)", "family": "metals on semiconductors and insulators", "design": {"substrate": "SrSb2O6", "film": "SrMg", "fit": 1}, "method": "One abrupt interface between two stoichiometric slabs in vacuum, at 0 K, with the film strained to the substrate. Indices are on the axes of each space group's standard setting. Each crystal was relaxed beforehand in r²SCAN+rVV10 in VASP. The learned potential PET-MAD ranked its faces and endings, and with D3 chose the arrangement, and but for magnetic metals and some other magnets set the film's thinning and inner displacements and each slab's far face, which DFT holds as they are. r²SCAN+rVV10 in our DFT code (PAW, 480 eV, dipole correction) relaxed up to 6 Å on each side of the interface, and the same atoms of each slab alone, for up to three pairs of endings. The values are those of the pair with the highest work of separation less the cost of its two cuts, which is the potential's less what the bare slabs gain in DFT. Band edges are those of the unstrained bulk crystals in HSE06, plus any spin–orbit shift from r²SCAN in VASP, lined up by the atoms' potentials in each slab's middle, and followed to the interface along any field there.", "check_against_measurements": {"summary": "The barriers were compared with published measurements on 249 pairs, whatever face was measured and with a pair's two barriers related by its measured gap, and were 0.45 eV off for electrons and 0.53 for holes (root mean square), with the largest misses on wide gaps. Their differences between two substrates under one metal beat predicting none, though for electrons only narrowly without the gaps of over 5 eV, but those between two metals on one substrate didn't: they were 0.44 eV off against 0.38, though 70% of those measured at 0.2 eV or more had the right sign. The works were compared with those of 62 pairs, mostly from liquid drops on ceramics or glass and then raised by 28% (the median by which the solid metals' calculated surface energies exceed their liquids' measured surface tensions), and were 0.76 J/m² too high on average, most of all on nitrides, SiC and diamond, and their differences were worse than predicting none (1.04 against 0.54 J/m²). The dipole is unchecked. Where two metals' barriers were calculated to differ by 0.65 eV or more, the measured difference was typically a third of that, so a ranking of metals is the calculation's, and may not hold in real contacts. The 25 electron barriers that were calculated at 0.6 eV or less, with 1.5 eV or more for holes, were 0.5 eV too low on average. About a fifth of the library was added after this comparison: most of its magnets, ordered alloys and semimetals, every crystal of over 24 atoms, and those with Pr, Nd or a noble gas. Eleven electron barriers with those metals, seven of them Cr's, were then 0.77 eV off, or 0.43 without Cr on BN, which was 2.2 eV too low. Three more were stopped unfinished.", "properties": {"electron barrier": {"bar": "missed, with an error in a change of substrate of 0.63 eV, against a bar of 0.40 and 1.31 for predicting no change", "least_change_taken_as_resolved": "0.65 eV"}, "hole barrier": {"bar": "missed, with an error in a change of substrate of 0.80 eV, against a bar of 0.40 and 1.71 for predicting no change", "least_change_taken_as_resolved": "0.8 eV"}}, "failed": {"a barrier's change between two metals on one substrate": "an error of 0.44 eV, against a bar of 0.40 and 0.38 for predicting no change", "work of separation": "an error in a change of 1.04 J/m², against a bar of 0.45 and 0.54 for predicting no change"}}, "known_limit": "Against measurements of liquid metals on crystals with a gap, this method's works of separation did worse than predicting no change. They are those of ideal, clean faces, and can be many times the measured ones, above all on diamond, SiC and nitrides.", "warnings": ["Nothing tests how far the two crystals would react in time, or whether this interface could be grown. Other faces, endings or oxygen contents can give very different values."], "caution": "Some of these results are doubtful; see the notes after them.", "substrate": {"formula": "SrSb2O6", "space_group": "P-31m", "lattice_lengths_A": [5.286, 5.286, 5.347], "face": "(10-11)", "cells_in_the_ending": 1, "outer_planes_before_relaxing": "O₂, SbO at 0.7 Å, SrO at 1.3 Å, Sb at 1.7 Å", "on_the_relaxed_bare_face": "each element's outermost atom lies at a depth of 0.0 Å for O, 0.7 Å for Sb and 1.0 Å for Sr", "hse06_gap_eV": 4.86, "r2scan_rvv10_gap_without_spin_orbit_coupling_eV": 3.7, "spin_orbit_coupling_included": true, "bare_ionisation_energy_eV": 8.79, "bare_electron_affinity_eV": 3.93}, "film": {"formula": "SrMg", "space_group": "Pm-3m", "lattice_lengths_A": [4.179, 4.179, 4.179], "face": "(110)", "cells_in_the_ending": 1, "outer_planes_before_relaxing": "SrMg, SrMg at 3.0 Å", "on_the_relaxed_bare_face": "each element's outermost atom lies at a depth of 0.0 Å for Sr and 0.3 Å for Mg", "note": "The lattice lengths are the unstrained crystal's, and the bare levels the strained film's.", "bare_work_function_eV": 2.92}, "fit": "6 cells of SrMg(110) on 4 of SrSb₂O₆(10-11), with [1-12] along [1-210], in 148.8 Å² and 264 atoms; the film is strained by +3.3% and −2.8% in the plane and −0.7% along its normal", "values": {"electron_barrier_eV": 0.35, "hole_barrier_eV": 4.5, "work_of_separation_J_per_m2": 3.73, "shortest_distance_across_A": 1.93, "interface_dipole_eV": -1.36}, "standard_errors": {"electron_barrier_eV": 0.2, "hole_barrier_eV": 0.2, "interface_dipole_eV": 0.2}, "definitions": {"electron_barrier_eV": "The substrate's conduction edge less the Fermi level.", "hole_barrier_eV": "The Fermi level less the substrate's valence edge.", "work_of_separation_J_per_m2": "The energy to part the interface into two relaxed slabs, with the film still strained.", "shortest_distance_across_A": "The shortest distance between an atom of the substrate and one of the film.", "interface_dipole_eV": "How far joining raises the film's levels against the substrate's, from where a common vacuum level puts them.", "standard_errors": "Rough allowances for tied endings, a field in a slab, charge in r²SCAN's bands or a semimetal's gap on the k-mesh. They aren't statistical, and leave out the method's own error."}, "search": ["the learned potential PET-MAD, with D3's dispersion, relaxed 32 placings, and has a work of separation of 2.75 J/m² for this one", "SrSb₂O₆ ends, before relaxing and in one cell of its face, in O₂, SbO at 0.7 Å, SrO at 1.3 Å, Sb at 1.7 Å", "SrMg ends, before relaxing and in one cell of its face, in SrMg, SrMg at 3.0 Å"], "other_endings": [], "bonding": "shortest distance across 1.93 Å (Mg–O, the film's atom first); contacts within 1.17 times their covalent radii and 0.7 Å of both atoms' shortest: Mg–O 8.7 per nm² at 1.93–2.13 Å, Sr–O 14.1 per nm² at 2.32–2.98 Å, Mg–Sb 2.0 per nm² at 2.89–3.12 Å, Sr–Sb 2.7 per nm² at 3.38–3.56 Å", "structure": {"cell_A": [[-10.572, 0.0, 0.0], [0.0, -14.079, 0.0], [0.0, 0.0, 44.8]], "symbols": "O O Sb O Sr O Sb O O O O Sb O Sr O Sb O O O O Sb O Sr O Sb O O O O Sb O Sr O Sb O O O O Sb O Sr O Sb O O O O Sb O Sr O Sb O O O O Sb O Sr O Sb O O O O Sb O Sr O Sb O O O O Sb O Sr O Sb O O O O Sb O Sr O Sb O O O O Sb O Sr O Sb O O O O Sb O Sr O Sb O O O O Sb O Sr O Sb O O O O Sb O Sr O Sb O O O O Sb O Sr O Sb O O O O Sb O Sr O Sb O O O O Sb O Sr O Sb O O O O Sb O Sr O Sb O O O O Sb O Sr O Sb O O O O Sb O Sr O Sb O O O O Sb O Sr O Sb O O O O Sb O Sr O Sb O O O O Sb O Sr O Sb O O O O Sb O Sr O Sb O O Sr Mg Sr Mg Sr Mg Sr Mg Sr Mg Sr Mg Sr Mg Sr Mg Sr Mg Sr Mg Sr Mg Sr Mg Sr Mg Sr Mg Sr Mg Sr Mg Sr Mg Sr Mg Sr Mg Sr Mg Sr Mg Sr Mg Sr Mg Sr Mg", "substrate_atoms": 216, "positions_from_the_learned_potential_A": [[-4.2, -3.92, 7.2], [-3.15, -6.69, 7.24], [-7.97, -5.01, 7.89], [-6.94, -3.27, 7.93], [-7.78, -0.83, 8.26], [-6.21, -5.61, 8.62], [-5.27, -3.85, 8.85], [-4.63, -2.0, 9.29], [-3.66, -4.83, 9.58], [-6.94, -0.88, 10.61], [-5.97, -3.66, 10.72], [-5.28, -1.85, 11.18], [-9.59, -0.14, 11.49], [-7.91, -4.86, 11.82], [-8.93, -2.56, 12.06], [-7.93, -0.85, 12.35], [-4.64, -6.06, 12.79], [-6.28, -1.82, 12.92], [-6.93, -4.94, 14.1], [-8.58, -0.7, 14.23], [-5.29, -5.91, 14.67], [-4.29, -4.2, 14.96], [-5.29, -1.89, 15.25], [-3.64, -6.62, 15.54], [-7.93, -4.92, 15.83], [-7.28, -3.08, 16.27], [-6.28, -5.89, 16.4], [-9.58, -1.96, 17.58], [-8.58, -4.76, 17.71], [-7.93, -2.93, 18.15], [-6.93, -1.23, 18.43], [-5.29, -5.95, 18.73], [-6.28, -3.64, 19.02], [-5.29, -1.94, 19.31], [-9.92, -0.1, 19.75], [-8.93, -2.91, 19.87], [-4.29, -6.02, 21.06], [-5.94, -1.79, 21.19], [-7.93, -6.99, 21.62], [-6.94, -5.27, 22.02], [-7.9, -2.95, 22.19], [-8.99, -0.67, 22.61], [-5.27, -5.95, 22.82], [-4.47, -4.19, 23.35], [-3.72, -7.08, 23.28], [-6.53, -3.07, 24.93], [-5.74, -5.9, 24.82], [-4.87, -4.15, 25.32], [-9.22, -2.5, 25.64], [-7.67, -7.42, 25.21], [-3.3, -5.06, 26.07], [-7.51, -3.06, 26.66], [-6.65, -1.21, 27.12], [-5.49, -3.85, 27.24], [-9.49, -3.92, 7.2], [-8.43, -6.69, 7.24], [-2.69, -5.01, 7.89], [-1.66, -3.27, 7.93], [-2.5, -0.83, 8.26], [-0.92, -5.61, 8.62], [-10.55, -3.85, 8.85], [-9.92, -2.0, 9.29], [-8.95, -4.83, 9.58], [-1.66, -0.88, 10.61], [-0.68, -3.66, 10.72], [-10.57, -1.85, 11.18], [-4.3, -0.14, 11.49], [-2.62, -4.86, 11.82], [-3.64, -2.56, 12.06], [-2.64, -0.85, 12.35], [-9.92, -6.06, 12.79], [-1.0, -1.82, 12.92], [-1.65, -4.94, 14.1], [-3.29, -0.7, 14.23], [-0.0, -5.91, 14.67], [-9.58, -4.2, 14.96], [-10.57, -1.89, 15.25], [-8.93, -6.62, 15.54], [-2.64, -4.92, 15.83], [-1.99, -3.08, 16.27], [-1.0, -5.89, 16.4], [-4.29, -1.96, 17.58], [-3.29, -4.76, 17.71], [-2.64, -2.93, 18.15], [-1.65, -1.23, 18.43], [-10.57, -5.95, 18.73], [-1.0, -3.64, 19.02], [-10.57, -1.94, 19.31], [-4.64, -0.1, 19.75], [-3.64, -2.91, 19.87], [-9.58, -6.02, 21.06], [-0.65, -1.79, 21.19], [-2.64, -6.99, 21.62], [-1.66, -5.28, 21.99], [-2.59, -2.95, 22.21], [-3.7, -0.66, 22.64], [-0.0, -5.97, 22.79], [-9.82, -4.18, 23.31], [-8.99, -7.05, 23.3], [-1.26, -3.06, 24.99], [-0.64, -5.87, 24.68], [-10.25, -4.22, 25.26], [-3.83, -2.41, 25.44], [-2.61, -7.44, 25.27], [-8.65, -5.16, 25.86], [-2.32, -2.94, 26.66], [-1.23, -1.28, 27.14], [-0.27, -4.49, 27.21], [-1.56, -10.96, 7.2], [-0.5, -13.73, 7.24], [-5.33, -12.05, 7.89], [-4.3, -10.31, 7.93], [-5.14, -7.87, 8.26], [-3.56, -12.65, 8.62], [-2.62, -10.89, 8.85], [-1.99, -9.04, 9.29], [-1.02, -11.87, 9.58], [-4.3, -7.92, 10.61], [-3.33, -10.7, 10.72], [-2.64, -8.89, 11.18], [-6.94, -7.18, 11.49], [-5.27, -11.9, 11.82], [-6.28, -9.6, 12.06], [-5.29, -7.89, 12.35], [-1.99, -13.1, 12.79], [-3.64, -8.86, 12.92], [-4.29, -11.98, 14.1], [-5.94, -7.74, 14.23], [-2.64, -12.95, 14.67], [-1.65, -11.24, 14.96], [-2.64, -8.93, 15.25], [-1.0, -13.66, 15.54], [-5.29, -11.95, 15.83], [-4.64, -10.12, 16.27], [-3.64, -12.93, 16.4], [-6.93, -9.0, 17.58], [-5.94, -11.8, 17.71], [-5.29, -9.97, 18.15], [-4.29, -8.27, 18.43], [-2.64, -12.99, 18.73], [-3.64, -10.68, 19.02], [-2.64, -8.98, 19.31], [-7.28, -7.14, 19.75], [-6.28, -9.95, 19.87], [-1.65, -13.06, 21.06], [-3.29, -8.83, 21.19], [-5.29, -14.03, 21.62], [-4.3, -12.31, 22.03], [-5.29, -9.99, 22.16], [-6.34, -7.67, 22.67], [-2.64, -13.03, 22.82], [-1.84, -11.28, 23.36], [-1.06, -0.07, 23.31], [-3.91, -10.12, 25.03], [-3.15, -12.94, 24.81], [-2.2, -11.2, 25.31], [-6.72, -9.58, 25.84], [-5.15, -0.38, 25.2], [-0.77, -12.3, 26.19], [-4.98, -10.41, 26.69], [-3.36, -7.97, 27.67], [-2.92, -11.13, 27.2], [-6.84, -10.96, 7.2], [-5.79, -13.73, 7.24], [-0.04, -12.05, 7.89], [-9.59, -10.31, 7.93], [-10.43, -7.87, 8.26], [-8.85, -12.65, 8.62], [-7.91, -10.89, 8.85], [-7.27, -9.04, 9.29], [-6.3, -11.87, 9.58], [-9.59, -7.92, 10.61], [-8.61, -10.7, 10.72], [-7.93, -8.89, 11.18], [-1.66, -7.18, 11.49], [-10.55, -11.9, 11.82], [-1.0, -9.6, 12.06], [-10.57, -7.89, 12.35], [-7.28, -13.1, 12.79], [-8.93, -8.86, 12.92], [-9.58, -11.98, 14.1], [-0.65, -7.74, 14.23], [-7.93, -12.95, 14.67], [-6.93, -11.24, 14.96], [-7.93, -8.93, 15.25], [-6.28, -13.66, 15.54], [-10.57, -11.95, 15.83], [-9.92, -10.12, 16.27], [-8.93, -12.93, 16.4], [-1.65, -9.0, 17.58], [-0.65, -11.8, 17.71], [-0.0, -9.97, 18.15], [-9.58, -8.27, 18.43], [-7.93, -12.99, 18.73], [-8.93, -10.68, 19.02], [-7.93, -8.98, 19.31], [-1.99, -7.14, 19.75], [-1.0, -9.95, 19.87], [-6.93, -13.06, 21.06], [-8.58, -8.83, 21.19], [-0.0, -14.03, 21.62], [-9.58, -12.34, 22.01], [-10.5, -9.98, 22.27], [-1.04, -7.69, 22.59], [-7.91, -13.04, 22.82], [-7.01, -11.37, 23.4], [-6.37, -0.11, 23.28], [-9.34, -10.23, 24.7], [-8.38, -13.05, 24.77], [-7.82, -11.18, 25.25], [-1.31, -9.44, 25.44], [-10.38, -0.4, 25.22], [-5.96, -12.1, 26.05], [-10.42, -8.72, 26.81], [-7.84, -6.96, 28.03], [-8.34, -11.47, 27.19], [-8.42, -0.7, 37.6], [-8.41, -11.26, 37.35], [-6.66, -12.44, 34.59], [-10.18, -13.62, 34.71], [-8.18, -0.63, 31.79], [-8.46, -11.2, 31.46], [-7.0, -13.15, 28.15], [-10.19, -11.44, 27.46], [-8.42, -7.74, 37.6], [-8.41, -4.22, 37.35], [-6.66, -5.4, 34.59], [-10.18, -6.58, 34.71], [-8.53, -7.6, 31.67], [-8.43, -4.07, 31.53], [-6.25, -5.5, 28.79], [-9.46, -6.0, 27.54], [-1.37, -12.44, 37.6], [-1.37, -8.92, 37.35], [-10.18, -10.09, 34.59], [-3.13, -11.27, 34.71], [-1.23, -12.22, 31.57], [-1.78, -8.75, 31.41], [-7.68, -9.25, 28.34], [-2.15, -9.47, 28.14], [-1.37, -5.4, 37.6], [-1.37, -1.88, 37.35], [-10.18, -3.05, 34.59], [-3.13, -4.23, 34.71], [-1.33, -5.17, 31.82], [-1.07, -1.58, 31.84], [-10.14, -2.48, 28.56], [-2.81, -2.46, 29.7], [-4.89, -10.09, 37.6], [-4.89, -6.57, 37.35], [-3.13, -7.75, 34.59], [-6.65, -8.92, 34.71], [-4.99, -10.48, 31.66], [-4.8, -6.75, 31.77], [-2.23, -5.9, 28.16], [-4.35, -8.24, 29.32], [-4.89, -3.05, 37.6], [-4.89, -13.61, 37.35], [-3.13, -0.71, 34.59], [-6.65, -1.88, 34.71], [-4.98, -3.2, 31.98], [-4.45, -14.05, 30.98], [-2.33, -13.41, 27.92], [-5.45, -2.1, 28.5]], "relaxed_positions_A": [[-4.2, -3.92, 7.2], [-3.15, -6.69, 7.24], [-7.97, -5.01, 7.89], [-6.94, -3.27, 7.93], [-7.78, -0.83, 8.26], [-6.21, -5.61, 8.62], [-5.27, -3.85, 8.85], [-4.63, -2.0, 9.29], [-3.66, -4.83, 9.58], [-6.94, -0.88, 10.61], [-5.97, -3.66, 10.72], [-5.28, -1.85, 11.18], [-9.59, -0.14, 11.49], [-7.91, -4.86, 11.82], [-8.93, -2.56, 12.06], [-7.93, -0.85, 12.35], [-4.64, -6.06, 12.79], [-6.28, -1.82, 12.92], [-6.93, -4.94, 14.1], [-8.58, -0.7, 14.23], [-5.29, -5.91, 14.67], [-4.29, -4.2, 14.96], [-5.29, -1.89, 15.25], [-3.64, -6.62, 15.54], [-7.93, -4.92, 15.83], [-7.28, -3.08, 16.27], [-6.28, -5.89, 16.4], [-9.58, -1.96, 17.58], [-8.58, -4.76, 17.71], [-7.93, -2.93, 18.15], [-6.93, -1.23, 18.43], [-5.29, -5.95, 18.73], [-6.28, -3.64, 19.02], [-5.29, -1.94, 19.31], [-9.92, -0.1, 19.75], [-8.93, -2.91, 19.87], [-4.29, -6.02, 21.06], [-5.94, -1.79, 21.19], [-7.93, -6.99, 21.62], [-6.93, -5.29, 21.99], [-7.84, -2.92, 22.42], [-8.97, -0.63, 22.6], [-5.26, -5.99, 22.81], [-4.44, -4.26, 23.25], [-3.7, -7.12, 23.3], [-6.58, -3.13, 24.77], [-5.81, -5.87, 24.74], [-4.89, -4.06, 25.2], [-9.04, -2.46, 25.21], [-7.68, -7.41, 25.11], [-3.58, -5.23, 26.08], [-7.59, -3.07, 26.5], [-6.74, -1.3, 27.04], [-5.62, -3.86, 27.12], [-9.49, -3.92, 7.2], [-8.43, -6.69, 7.24], [-2.69, -5.01, 7.89], [-1.66, -3.27, 7.93], [-2.5, -0.83, 8.26], [-0.92, -5.61, 8.62], [-10.55, -3.85, 8.85], [-9.92, -2.0, 9.29], [-8.95, -4.83, 9.58], [-1.66, -0.88, 10.61], [-0.68, -3.66, 10.72], [-10.57, -1.85, 11.18], [-4.3, -0.14, 11.49], [-2.62, -4.86, 11.82], [-3.64, -2.56, 12.06], [-2.64, -0.85, 12.35], [-9.92, -6.06, 12.79], [-1.0, -1.82, 12.92], [-1.65, -4.94, 14.1], [-3.29, -0.7, 14.23], [0.0, -5.91, 14.67], [-9.58, -4.2, 14.96], [-10.57, -1.89, 15.25], [-8.93, -6.62, 15.54], [-2.64, -4.92, 15.83], [-1.99, -3.08, 16.27], [-1.0, -5.89, 16.4], [-4.29, -1.96, 17.58], [-3.29, -4.76, 17.71], [-2.64, -2.93, 18.15], [-1.65, -1.23, 18.43], [-10.57, -5.95, 18.73], [-1.0, -3.64, 19.02], [-10.57, -1.94, 19.31], [-4.64, -0.1, 19.75], [-3.64, -2.91, 19.87], [-9.58, -6.02, 21.06], [-0.65, -1.79, 21.19], [-2.64, -6.99, 21.62], [-1.68, -5.28, 21.94], [-2.42, -2.86, 22.68], [-3.67, -0.64, 22.56], [-0.02, -5.96, 22.77], [-9.86, -4.19, 23.17], [-9.04, -7.08, 23.26], [-1.12, -2.86, 24.93], [-0.65, -5.8, 24.65], [-10.23, -4.08, 25.16], [-3.87, -2.45, 25.31], [-2.49, -7.26, 25.35], [-8.69, -5.17, 25.65], [-4.21, 0.48, 29.19], [0.56, -0.34, 27.68], [-0.03, -4.24, 27.17], [-1.56, -10.96, 7.2], [-0.5, -13.73, 7.24], [-5.33, -12.05, 7.89], [-4.3, -10.31, 7.93], [-5.14, -7.87, 8.26], [-3.56, -12.65, 8.62], [-2.62, -10.89, 8.85], [-1.99, -9.04, 9.29], [-1.02, -11.87, 9.58], [-4.3, -7.92, 10.61], [-3.33, -10.7, 10.72], [-2.64, -8.89, 11.18], [-6.94, -7.18, 11.49], [-5.27, -11.9, 11.82], [-6.28, -9.6, 12.06], [-5.29, -7.89, 12.35], [-1.99, -13.1, 12.79], [-3.64, -8.86, 12.92], [-4.29, -11.98, 14.1], [-5.94, -7.74, 14.23], [-2.64, -12.95, 14.67], [-1.65, -11.24, 14.96], [-2.64, -8.93, 15.25], [-1.0, -13.66, 15.54], [-5.29, -11.95, 15.83], [-4.64, -10.12, 16.27], [-3.64, -12.93, 16.4], [-6.93, -9.0, 17.58], [-5.94, -11.8, 17.71], [-5.29, -9.97, 18.15], [-4.29, -8.27, 18.43], [-2.64, -12.99, 18.73], [-3.64, -10.68, 19.02], [-2.64, -8.98, 19.31], [-7.28, -7.14, 19.75], [-6.28, -9.95, 19.87], [-1.65, -13.06, 21.06], [-3.29, -8.83, 21.19], [-5.29, -14.03, 21.62], [-4.3, -12.31, 21.94], [-5.18, -9.99, 22.29], [-6.34, -7.7, 22.62], [-2.65, -13.01, 22.78], [-1.96, -11.2, 23.28], [-1.07, -0.02, 23.29], [-4.11, -10.24, 25.05], [-3.22, -12.96, 24.69], [-2.39, -11.23, 25.24], [-6.62, -9.51, 25.85], [-5.1, -0.36, 25.39], [-0.76, -12.13, 25.85], [-5.01, -10.45, 26.86], [-3.81, -8.35, 27.52], [-2.93, -11.23, 27.17], [-6.84, -10.96, 7.2], [-5.79, -13.73, 7.24], [-0.04, -12.05, 7.89], [-9.59, -10.31, 7.93], [-10.43, -7.87, 8.26], [-8.85, -12.65, 8.62], [-7.91, -10.89, 8.85], [-7.27, -9.04, 9.29], [-6.3, -11.87, 9.58], [-9.59, -7.92, 10.61], [-8.61, -10.7, 10.72], [-7.93, -8.89, 11.18], [-1.66, -7.18, 11.49], [-10.55, -11.9, 11.82], [-1.0, -9.6, 12.06], [-10.57, -7.89, 12.35], [-7.28, -13.1, 12.79], [-8.93, -8.86, 12.92], [-9.58, -11.98, 14.1], [-0.65, -7.74, 14.23], [-7.93, -12.95, 14.67], [-6.93, -11.24, 14.96], [-7.93, -8.93, 15.25], [-6.28, -13.66, 15.54], [-10.57, -11.95, 15.83], [-9.92, -10.12, 16.27], [-8.93, -12.93, 16.4], [-1.65, -9.0, 17.58], [-0.65, -11.8, 17.71], [0.0, -9.97, 18.15], [-9.58, -8.27, 18.43], [-7.93, -12.99, 18.73], [-8.93, -10.68, 19.02], [-7.93, -8.98, 19.31], [-1.99, -7.14, 19.75], [-1.0, -9.95, 19.87], [-6.93, -13.06, 21.06], [-8.58, -8.83, 21.19], [0.0, -14.03, 21.62], [-9.57, -12.31, 21.98], [-10.47, -9.95, 22.31], [-1.05, -7.69, 22.58], [-7.9, -13.01, 22.81], [-7.02, -11.3, 23.31], [-6.32, -0.04, 23.32], [-9.08, -9.93, 24.55], [-8.47, -12.89, 24.72], [-7.65, -11.09, 25.21], [-1.42, -9.53, 25.69], [-10.34, -0.42, 25.26], [-6.15, -12.1, 26.08], [-10.92, -8.04, 29.15], [-7.66, -6.99, 27.54], [-8.67, -11.12, 26.95], [-8.84, -1.72, 37.68], [-8.84, -12.28, 37.43], [-7.08, -13.45, 34.67], [-10.6, -14.63, 34.79], [-8.67, -1.48, 32.08], [-9.03, -12.07, 31.52], [-7.8, -13.34, 27.84], [-10.27, -10.47, 25.97], [-8.84, -8.76, 37.68], [-8.84, -5.24, 37.43], [-7.08, -6.41, 34.67], [-10.6, -7.59, 34.79], [-8.92, -8.55, 31.89], [-8.99, -4.92, 31.7], [-5.37, -6.25, 27.66], [-9.22, -5.79, 27.5], [-1.79, -13.45, 37.68], [-1.79, -9.93, 37.43], [-10.6, -11.11, 34.67], [-3.55, -12.28, 34.79], [-1.91, -13.43, 31.9], [-1.61, -9.9, 31.32], [-7.87, -9.18, 28.31], [-2.15, -9.42, 27.56], [-1.79, -6.41, 37.68], [-1.79, -2.89, 37.43], [-10.6, -4.07, 34.67], [-3.55, -5.24, 34.79], [-1.89, -6.21, 31.54], [-1.24, -2.79, 31.95], [-10.0, -2.41, 28.71], [-3.15, -2.07, 30.08], [-5.31, -11.1, 37.68], [-5.31, -7.58, 37.43], [-3.56, -8.76, 34.67], [-7.07, -9.93, 34.79], [-5.33, -11.21, 31.45], [-5.47, -7.64, 31.75], [-2.36, -3.4, 26.95], [-3.81, -8.39, 29.52], [-5.31, -4.06, 37.68], [-5.31, -14.62, 37.43], [-3.56, -1.72, 34.67], [-7.07, -2.89, 34.79], [-5.43, -4.16, 31.79], [-5.39, -14.74, 31.57], [-1.08, -12.79, 28.21], [-5.64, -2.2, 28.46]], "largest_force_eV_per_A": 0.052}, "notes_on_the_results": {"warnings": ["The Fermi level has reached r²SCAN's own conduction band, whose carriers hold it back, so the barriers are less sure. The edges are read just behind the relaxed atoms.", "The joined cell has rearranged, moving an atom of Sb in SrSb₂O₆ by 4.8 Å and an atom of Sr in SrMg by 5.8 Å, and another search could end elsewhere.", "The crystals have begun to react or mix, and the values include that. These atoms have lost at least half of their shortest bonds to their own crystal, and are bonded to the other: 4 O of SrSb₂O₆ (from Sb to Sr), 2 Sb of SrSb₂O₆ (from O to Mg), 6 O of SrSb₂O₆ (from Sb to Mg), 2 Sr of SrMg (from Mg to O) and 2 Mg of SrMg (from Sr to O).", "In the joined cell, through much of the slab of SrMg, some distances between neighbours have changed by about 0.7 Å beyond any strain, so it may no longer have the structure that is named."]}, "run_times": ["structure search with the learned potential PET-MAD and D3 (264 atoms): 1,378 s on 16 vCPUs (AMD EPYC).", "r²SCAN+rVV10 potentials and edges of a bulk crystal in our DFT code (9 atoms): 5 s on 16 vCPUs (AMD EPYC).", "HSE06 band edges of a bulk crystal in our DFT code (9 atoms): 9 s on 16 vCPUs (AMD EPYC).", "r²SCAN+rVV10 relaxation of a slab in our DFT code, 3 runs (216 to 264 atoms): 274 to 3,351 s each on 16 vCPUs (AMD EPYC).", "r²SCAN+rVV10 single point of a slab in our DFT code (264 atoms): 490 s on 60 vCPUs (Intel Xeon).", "r²SCAN+rVV10 single point of a slab in our DFT code (216 atoms): 369 s on 16 vCPUs (AMD EPYC).", "r²SCAN+rVV10 relaxation of a slab in our DFT code (48 atoms): 70 s on 16 vCPUs (AMD EPYC).", "r²SCAN+rVV10 single point of a slab in our DFT code (48 atoms): 107 s on 16 vCPUs (AMD EPYC)."]}